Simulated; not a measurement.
{"material": "amorphous Si₅₄Al₂₅Y₁₁Mg₁₀ oxynitride with 6% N", "family": "silicate, aluminate and oxynitride glasses", "design": {"Al": 25, "Mg": 10, "Sr": 0, "La": 0, "Y": 11, "Sc": 0, "Ta": 0, "Ti": 0, "nitrogen": 6}, "nominal_atomic_percent": {"Si": 20.23, "Al": 9.36, "Y": 4.12, "Mg": 3.75, "O": 58.79, "N": 3.75}, "method": "One small cell of this glass, which a learned potential quenched from the melt. r²SCAN in the DFT code relaxed the atoms without spin, in a cell whose volume the potential had set, and HSE06 was run on the result. A gap lies between a cell's highest filled and lowest empty levels at Γ, so tail and defect states count. The formation energy is from the elements' crystals and O₂ and N₂ molecules, with no correction. The quench is many orders of magnitude faster than any real melt's, and the glass has no hydrogen or pores, so a deposited film may be denser or lighter. This composition may crystallise, unmix or lose nitrogen when it is really melted.", "check_against_measurements": "None of these values has been checked against measurements.", "atoms_in_the_cell": {"Al": 7, "Mg": 3, "N": 3, "O": 47, "Si": 16, "Y": 4}, "shows_crystalline_order": false, "formation_energy_ev_per_atom": -2.907, "r2scan_gap_ev": 3.921, "hse06_gap_ev": 4.865, "relaxation": {"converged": true, "steps": 8, "energy_change_ev": -0.122, "largest_force_left_ev_per_angstrom": 0.031}, "structure_from_the_learned_potential": {"cubic_cell_side_angstrom": 10.221, "positions_angstrom": {"Al": [[9.555, 4.23, 3.367], [2.014, 3.127, 2.058], [1.521, 8.84, 4.65], [3.862, 6.78, 5.361], [1.975, 3.952, 5.241], [6.026, 3.523, 8.646], [0.207, 7.151, 8.978]], "Mg": [[6.781, 8.912, 4.757], [8.116, 2.069, 9.421], [6.37, 7.249, 9.271]], "N": [[2.028, 9.585, 3.015], [9.452, 0.329, 8.111], [8.415, 2.963, 3.876]], "O": [[3.484, 3.641, 1.376], [4.623, 3.377, 7.352], [4.532, 7.937, 9.228], [10.138, 6.78, 7.303], [6.03, 1.933, 9.367], [3.398, 9.506, 7.634], [6.87, 9.151, 8.576], [8.627, 5.399, 2.13], [3.714, 6.159, 0.987], [3.438, 6.5, 3.656], [8.301, 6.125, 5.617], [6.342, 4.55, 5.702], [7.6, 3.32, 7.878], [7.258, 7.358, 0.841], [1.787, 8.045, 8.977], [8.858, 1.144, 5.617], [1.969, 3.326, 6.862], [3.618, 4.804, 5.415], [2.939, 4.389, 9.159], [2.976, 1.714, 8.742], [8.669, 8.724, 6.029], [0.066, 5.861, 10.139], [7.46, 0.193, 3.513], [5.824, 5.978, 2.563], [0.34, 4.398, 4.829], [0.82, 9.862, 5.924], [8.027, 0.298, 0.14], [8.968, 3.48, 0.186], [3.209, 8.539, 5.228], [2.468, 2.793, 3.832], [5.689, 7.059, 5.413], [9.166, 8.241, 9.485], [0.542, 4.195, 2.008], [7.752, 7.665, 3.322], [3.34, 6.807, 7.074], [3.225, 0.896, 5.469], [3.405, 10.022, 0.589], [4.947, 2.649, 4.704], [5.417, 4.649, 9.843], [5.491, 9.826, 5.939], [6.685, 6.105, 7.775], [9.863, 0.628, 3.18], [4.553, 8.402, 2.312], [4.213, 0.807, 2.933], [0.406, 7.466, 4.749], [0.287, 9.628, 0.984], [1.442, 1.619, 1.416]], "Si": [[9.527, 7.254, 5.908], [9.557, 10.127, 6.474], [3.003, 3.167, 8.074], [0.9, 0.293, 2.188], [3.736, 1.711, 4.166], [3.924, 9.769, 6.062], [7.314, 6.544, 2.231], [4.35, 6.748, 2.376], [3.275, 7.872, 8.251], [4.886, 3.846, 5.759], [9.637, 4.741, 0.82], [3.541, 9.695, 2.185], [8.373, 9.578, 9.024], [6.728, 6.108, 6.208], [8.544, 1.318, 3.959], [3.919, 4.705, 0.246]], "Y": [[8.626, 3.56, 6.063], [8.433, 9.207, 1.78], [5.03, 0.097, 9.227], [1.52, 0.144, 9.43]]}}, "structure_relaxed_by_dft": {"cubic_cell_side_angstrom": 10.221, "positions_angstrom": {"Al": [[9.551, 4.282, 3.401], [2.022, 3.16, 2.071], [1.518, 8.816, 4.615], [3.889, 6.771, 5.343], [2.0, 3.992, 5.244], [6.023, 3.503, 8.661], [0.209, 7.107, 8.948]], "Mg": [[6.807, 8.901, 4.799], [8.063, 2.077, 9.507], [6.414, 7.286, 9.243]], "N": [[2.005, 9.601, 3.005], [9.498, 0.311, 8.117], [8.453, 2.991, 3.947]], "O": [[3.478, 3.654, 1.359], [4.6, 3.361, 7.376], [4.556, 7.937, 9.202], [10.164, 6.724, 7.265], [6.015, 1.927, 9.396], [3.389, 9.486, 7.611], [6.887, 9.168, 8.561], [8.613, 5.415, 2.159], [3.7, 6.174, 0.963], [3.429, 6.476, 3.638], [8.307, 6.105, 5.569], [6.346, 4.528, 5.748], [7.604, 3.307, 7.911], [7.293, 7.387, 0.833], [1.8, 8.001, 8.948], [8.858, 1.135, 5.64], [1.933, 3.351, 6.86], [3.644, 4.795, 5.421], [2.914, 4.4, 9.157], [2.908, 1.714, 8.726], [8.678, 8.702, 6.053], [0.066, 5.83, 10.131], [7.443, 0.213, 3.567], [5.814, 6.017, 2.528], [0.371, 4.451, 4.84], [0.806, 9.836, 5.877], [8.031, 0.274, 0.137], [8.952, 3.468, 0.251], [3.205, 8.515, 5.203], [2.48, 2.809, 3.848], [5.711, 7.045, 5.393], [9.195, 8.228, 9.424], [0.539, 4.222, 2.045], [7.723, 7.699, 3.322], [3.361, 6.788, 7.055], [3.205, 0.878, 5.459], [3.378, 10.036, 0.58], [4.952, 2.612, 4.744], [5.405, 4.651, 9.83], [5.472, 9.804, 5.928], [6.769, 6.155, 7.758], [9.819, 0.631, 3.154], [4.518, 8.407, 2.297], [4.212, 0.808, 2.926], [0.383, 7.455, 4.705], [0.288, 9.679, 0.964], [1.43, 1.661, 1.455]], "Si": [[9.527, 7.234, 5.89], [9.567, 10.109, 6.479], [2.972, 3.175, 8.081], [0.883, 0.329, 2.186], [3.735, 1.703, 4.172], [3.911, 9.745, 6.039], [7.303, 6.585, 2.225], [4.333, 6.754, 2.354], [3.291, 7.852, 8.235], [4.896, 3.825, 5.785], [9.634, 4.738, 0.842], [3.511, 9.703, 2.17], [8.391, 9.569, 9.023], [6.748, 6.094, 6.199], [8.535, 1.339, 3.988], [3.917, 4.718, 0.234]], "Y": [[8.721, 3.524, 6.145], [8.422, 9.256, 1.829], [5.029, 0.082, 9.19], [1.49, 0.087, 9.392]]}}, "run_times": ["a learned potential's quench at 7 K/ps in LAMMPS, 4 melts to a run, 4 runs (398 to 403 atoms): 3,466 to 3,539 s each on 4 vCPUs (AMD EPYC).", "a learned potential's quench of 6 small cells in LAMMPS (80 atoms): 194 s on 4 vCPUs (AMD EPYC).", "r²SCAN relaxation, 6 runs (80 to 83 atoms): 27 to 62 s each on 16 vCPUs (Intel Xeon).", "r²SCAN single point, 6 runs (80 to 83 atoms): 7 to 19 s each on 16 vCPUs (Intel Xeon).", "HSE06 single point, 6 runs (80 to 83 atoms): 14 to 27 s each on 16 vCPUs (Intel Xeon)."]}